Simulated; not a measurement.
{"formula": "Sc4MgIr3", "space_group": "R-3m", "property": "orbital make-up of the electronic states", "method": {"name": "r²SCAN, with Löwdin's projections of the states", "program": "our DFT code", "known_error": "In our tests on 61 crystals, our DFT code and VASP agreed within 0.05 eV on a centre and 1 point on a share nine times in ten, but another choice of orbitals often changes a share by 10 to 60% of itself, and typically moves a centre by 0.1 eV, or by 0.3 for an early metal's d and 0.7 for a metal's p."}, "notes": ["Our DFT code projects the states on free atoms' orbitals, made orthogonal by Löwdin's method, and our own script averages over energy, so counts and shares are approximate.", "A shell's centre is the mean energy of the middle 80% of its filled states, over all its element's atoms, and its marks are the means around their 10% and 90% points. Its count includes its share of the bonds, so a formally empty shell has one too.", "Energies are from the Fermi level, and states are counted down to −12 eV, or −17 for Sc 3d. A shell may have gaps between its marks, so its centre is a mean and needn't be a level. Weight in a distant band can pull a mark far out, and the centre too.", "Densities of states are of both spins, and are converged to about 5%, except beside narrow peaks and in dips. Those at the Fermi level are averaged over about 0.1 eV, so beside a steep edge they take in its tail.", "The d shell of Sc is wide enough to take in part of the neighbours' states, so its weight in the filled states and at the Fermi level can be too high.", "These states are calculated without spin–orbit coupling, which would split Ir 5d."], "caution": "Some of these results are doubtful; see the notes after them.", "structure": {"cell": {"a": 4.605, "c": 22.812}, "sites": [["Sc", "6c", 0, 0, 0.129], ["Sc", "6c", 0, 0, 0.3799], ["Mg", "3a", 0, 0, 0], ["Ir", "3b", 0, 0, 0.5], ["Ir", "6c", 0, 0, 0.2523]], "relaxed_in": "r²SCAN", "starting_structure": "a guess, made by putting other elements into another crystal's structure, and relaxing or resizing it with learned potentials"}, "values": {"filled_shells": {"Sc 3d": {"electrons_per_atom": 1.9, "centre_eV": -2.42, "lower_mark_eV": -4.3, "upper_mark_eV": -0.4}, "Ir 5d": {"electrons_per_atom": 8.1, "centre_eV": -2.87, "lower_mark_eV": -4.1, "upper_mark_eV": -1.8}}, "states_at_the_fermi_level_per_eV_per_atom": 0.32, "mean_states_per_eV_per_atom_in_ranges_from_the_fermi_level": {"−1.5 to 0 eV": 0.42, "−0.3 to 0 eV": 0.4, "0 to 0.3 eV": 0.3, "0 to 1.5 eV": 0.6}, "shares_at_the_fermi_level_percent": {"Sc 3d": 43, "Ir 5d": 13, "the rest": 44}, "states_at_the_fermi_level_per_eV_per_atom_of_its_element": {"Sc 3d": 0.27, "Ir 5d": 0.11}}, "ground_state": {"method": "r²SCAN", "program": "our DFT code", "energy_above_hull_meV_per_atom": 0, "magnetic_order": "none"}, "notes_on_the_results": {"notes": ["Within 1.5 eV of the Fermi level the density of states, per eV and atom and averaged over about 0.1 eV, is highest (1.11) at +1.05 eV. Within 1.5 eV of the Fermi level it is lowest (0.12) at +0.50 eV.", "The rest of the states lies in shells that aren't named, such as most elements' outer s, or in no orbital, as between the atoms. At the Fermi level it is so large that the named shells are a poor description. Most metals' empty p shells aren't projected on, so their neighbours' counts and shares take in part of that weight."]}, "run_times": {"this_property": ["Our DFT code, r²SCAN single point with density of states (8 atoms, 9×9×9 k-mesh, 17×17×17 k-mesh for the density of states): 27 s on 16 vCPUs (AMD EPYC)."]}}